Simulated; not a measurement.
{"reaction": "Ru(C2H5)Cp(CO)2 + Si(OH)3(Si(OH)3) → Ru(Si(OH)3)Cp(CO)2 + Si(OH)3(CH2CH3)", "site": "Si(OH)3(Si(OH)3) stands for an oxygen vacancy, which is an Si–Si bond. The surface is silica.", "what": "Exchange. It breaks Ru–C and Si–Si, and makes Ru–Si and Si–C.", "abbreviations": {"Cp": "cyclopentadienyl, C5H5"}, "about": "In area-selective deposition, unwanted growth often starts at a few sites or flaws of the surface that should stay bare. This is one first reaction at such a site, of a precursor, a fragment of one, an inhibitor, a co-reactant or a by-product. The second reactant is a small molecule that stands for one site of a surface, and its other groups only cap the bonds that would go on into the solid. It's free in the gas, so it lacks the solid's stiffness, crowding and neighbouring sites, and a cap that bends round and binds can set a value or a trend. Each molecule is taken as a monomer, though some dimerise, as many of Al's do. The entropies and rates are those of two free molecules, so they don't give a chance of sticking to a surface. The reaction was listed by rule, so the same pair may react faster in another way, and its molecules may never have been made. A complex may be held by a cap, and needn't be the lowest. Formulas show which atoms were joined at the start, and no multiple bonds.", "method": {"program": "PySCF 2.15.1, in Gaussian basis sets with density fitting. Elements beyond Kr have scalar-relativistic core potentials, and lighter ones no relativity.", "search": "The learned potential OrbMol-v2 searched each molecule's shapes, conformers and spins. It sought the path from random guesses with the bonds half made, and by drawing the free molecules together, and followed each saddle down on both sides. Isomers of one complex are taken to interconvert freely.", "structures": "The lowest few forms of each molecule and the lowest path's saddles were relaxed in ωB97X-D3(BJ), in def2-TZVP with def2-SVP on C and H. So were that path's intermediates, and the reactants' complex and the deepest one where the potential binds them by over 34 kJ/mol, in one whole spin. That functional also gave the harmonic vibrations (by finite differences), the dipoles, the Mayer bond orders and the Hirshfeld charges, whose free atoms are spherical, spin-restricted Hartree–Fock ones.", "energies": "Single points on those structures in def2-TZVPD, with no counterpoise correction. ωB97M-V is the main method, and each molecule has the spin that is lowest in it. Open shells are unrestricted, and so is a singlet saddle, pair's complex or molecule with a partly filled d shell, where ωB97X-D3(BJ) finds that lower. Those states were tested for stability only in that functional, from which the others start. The d⁰ molecules of Cr, Ru and Os were tested too, unless a doubt says otherwise, but are taken as open shells only where all four functionals prefer that by 8 kJ/mol or more, since exact exchange favours it. Other singlet molecules are restricted and untested. r²SCAN has no exact exchange, and usually puts barriers too low. Spin–orbit coupling is left out, but for the levels of free O, OH and halogen atoms, which are from separate first-order PBE0 runs in our DFT code.", "thermal_terms": "Ideal gases at 1 bar, of rigid rotors with unscaled harmonic vibrations, each in one conformer. The entropy of modes under about 100 cm⁻¹ is damped by Grimme's formula. All the methods share these terms.", "rates": "Transition-state theory from the free reactants over each saddle, with Eckart's tunnelling. That is in series with their meeting, as hard spheres 5 Å across, and with the products' parting, by detailed balance with such a meeting (or for a single product, with its falling apart at kT/h). They're forward rates, in the limit of high pressure, with any complex in a steady state. An error of 10 kJ/mol changes one eightfold at 300 °C. The shared entropies' error can be tenfold too, and isn't in the spread."}, "known_errors": ["Against measurements on small molecules, ωB97M-V missed three of our five marks. Its reaction enthalpies are off by 7 kJ/mol on average (8%) in 27 cases with no transition metal, which passed, and by 20 (24%) in 14 with one, which missed. Its 16 rates of abstraction are off threefold on average, which passed. Its 12 other rates are off twentyfold, and their changes between like cases by 106%, which missed. The worst are its only two of transition metals: Ti(NMe2)4 with NH3 is ten million times too slow, for no known reason, and Fe(CO)4 with H2, which changes spin, 20,000 times too fast. Its 20 activation energies are off by 7 kJ/mol (42%), which missed. In that order CCSD(T), which lacks that Ti case, is off by 6%, 16%, elevenfold, eightfold and 21%. Four more cases have no calculated rate. Nearly all the rates are of silanes and germanes, and none is of Mo, W, Ru, Rh or Ir, nor of an exchange between centres, a silylation, an addition to an oxo or a transfer of O.", "In 47 random cases with a rate, most of them small, a separate search from other random starts gave one over ten times higher in 1 (2%), by 300,000 times, and over ten times lower in 2.", "DFT refines only the potential's lowest saddle for a stage, unless that fails. ", "No site's model was checked against a measurement on a surface. So a small difference between two sites may be chance."], "molecules": {"Ru(C2H5)Cp(CO)2": {"spin": "singlet", "reacting_bonds": ["Ru–C 2.13 Å, order 0.91"], "charges_e": ["Ru +0.33"], "dipole_D": 2.94, "symmetry_number": 1}, "Si(OH)3(Si(OH)3)": {"spin": "singlet", "reacting_bonds": ["Si–Si 2.32 Å, order 0.88"], "charges_e": ["Si +0.42"], "dipole_D": 0.12, "symmetry_number": 2}, "Ru(Si(OH)3)Cp(CO)2": {"spin": "singlet", "reacting_bonds": ["Ru–Si 2.33 Å, order 0.89"], "charges_e": ["Ru +0.25"], "dipole_D": 2.24, "symmetry_number": 1}, "Si(OH)3(CH2CH3)": {"spin": "singlet", "reacting_bonds": ["Si–C 1.85 Å, order 1.10"], "charges_e": ["Si +0.52"], "dipole_D": 1.43, "symmetry_number": 1}}, "reaction_enthalpy_at_298_K_kJ_mol": {"ωB97M-V": -160.5, "PW6B95-D3(BJ)": -149.3, "PBE0-D3(BJ)": -150.3, "r²SCAN-D4": -148.4, "range": "12.1 kJ/mol, 8% of their mean size", "signs": "agree"}, "of_which_zero_point_kJ_mol": -0.8, "reaction_entropy_at_298_K_J_mol_K": 8.6, "ωB97M-V_reaction_free_energy_at_1_bar_kJ_mol": {"100 °C": -163.4, "200 °C": -163.8, "300 °C": -164.1, "400 °C": -164.3}, "paths": [{"whole_spin": "singlet", "tries": 608, "path": "The lowest found. A lower one may exist.", "stages": [{"saddle_between": "the reactants' complex and the products' complex, by descents in DFT", "imaginary_mode_cm-1": "144i", "enthalpy_over_the_free_reactants_at_298_K_kJ_mol": {"signs": "agree"}, "of_which_zero_point_kJ_mol": 4.3, "entropy_at_298_K_J_mol_K": -227.2, "parting": ["Ru–C 3.04 Å, order 0.10", "Si–Si 2.52 Å, order 0.80"], "forming": ["Ru–Si 3.55 Å, order 0.10", "Si–C 1.91 Å, order 0.95"], "charge_on_the_first_reactants_atoms_e": 0.54, "structure_Å": "Ru 0.00 0.00 0.00; C 3.00 -0.30 0.40; H 3.48 0.57 0.87; H 1.94 -0.14 0.75; C 3.55 -1.61 0.97; H 3.45 -1.66 2.07; H 3.07 -2.49 0.53; H 4.62 -1.69 0.73; C -0.61 -1.49 -1.53; H -0.60 -1.26 -2.60; C 0.47 -2.03 -0.80; H 1.46 -2.24 -1.21; C 0.10 -2.14 0.58; H 0.72 -2.54 1.38; C -1.23 -1.64 0.70; H -1.82 -1.58 1.62; C -1.67 -1.20 -0.59; H -2.65 -0.80 -0.83; C -0.63 1.51 -1.01; O -1.22 2.27 -1.61; C -0.21 1.00 1.62; O -0.41 1.51 2.61; O 3.78 3.36 -0.74; H 4.52 2.89 -1.15; Si 2.40 2.44 -0.93; O 1.49 2.98 0.40; H 1.91 3.73 0.85; O 1.59 2.98 -2.31; H 1.58 3.93 -2.47; Si 3.08 0.08 -1.48; O 4.54 0.83 -1.89; H 5.19 0.18 -2.18; O 3.52 -1.56 -1.87; H 3.40 -1.71 -2.82; O 1.89 0.06 -2.69; H 1.59 0.95 -2.91"}], "lowest_complexes_found": [{"what": "the products' complex", "enthalpy_over_the_free_reactants_at_298_K_kJ_mol": {"ωB97M-V": -215.3, "PW6B95-D3(BJ)": -200.5, "PBE0-D3(BJ)": -205.8, "r²SCAN-D4": -205.3, "range": "14.8 kJ/mol, 7% of their mean size", "signs": "agree"}, "entropy_at_298_K_J_mol_K": -208.9, "parting": ["Ru–C 6.72 Å, order 0.00", "Si–Si 4.10 Å, order 0.00"], "forming": ["Ru–Si 2.33 Å, order 0.88", "Si–C 1.85 Å, order 1.12"], "charge_on_the_first_reactants_atoms_e": 0.14}, {"what": "the reactants' complex", "enthalpy_over_the_free_reactants_at_298_K_kJ_mol": {"ωB97M-V": -26.8, "PW6B95-D3(BJ)": -27.7, "PBE0-D3(BJ)": -26.3, "r²SCAN-D4": -26.8, "range": "1.4 kJ/mol, 5% of their mean size", "signs": "agree"}, "entropy_at_298_K_J_mol_K": -189.1, "parting": ["Ru–C 2.13 Å, order 0.91", "Si–Si 2.33 Å, order 0.87"], "forming": ["Ru–Si 4.74 Å, order 0.00", "Si–C 3.66 Å, order 0.04"], "charge_on_the_first_reactants_atoms_e": 0.02}]}], "rates": {"°C": [100, 200, 300, 400], "log10_rate_constant_cm3_per_molecule_and_s": {"ωB97M-V": [-48.6, -42.1, -37.8, -34.8], "PW6B95-D3(BJ)": [-47.5, -41.2, -37.1, -34.1], "PBE0-D3(BJ)": [-50.3, -43.4, -38.9, -35.7], "r²SCAN-D4": [-50.2, -43.4, -38.8, -35.6], "range": [2.8, 2.2, 1.8, 1.6]}, "ωB97M-V_log10_chance_per_collision": [-39.0, -32.5, -28.2, -25.2], "ωB97M-V_limited_at_300_°C_by": "a saddle", "ωB97M-V_tunnelling_factor_at_the_highest_saddle": [1.0, 1.0, 1.0, 1.0]}, "doubts": ["Some of these results are doubtful; see the notes after them."], "notes_on_the_results": {"doubts": ["On the potential the singlet saddle's descent towards the reactants stops in a strained form, about 182 kJ/mol over them. The way between the two wasn't sought, so the barrier may be higher."]}, "run_times": ["search over shapes, conformers and spins, with the learned potential OrbMol-v2, 4 runs (14 to 22 atoms): 26 to 219 s each on 4 vCPUs (AMD EPYC, Intel Xeon).", "ωB97X-D3(BJ) relaxations and vibrations, and single points in four functionals, in PySCF, 3 runs (14 to 22 atoms): 360 to 4,046 s each on 8 vCPUs (AMD EPYC).", "ωB97X-D3(BJ) relaxations and vibrations, and single points in four functionals, in PySCF (22 atoms): 6,706 s on 16 vCPUs (AMD EPYC).", "search for a reaction's path, with the learned potential OrbMol-v2, 2 runs (36 atoms): 4,731 to 5,181 s each on 16 vCPUs (Intel Xeon).", "ωB97X-D3(BJ) saddle search and vibrations, and single points in four functionals, in PySCF (36 atoms): 22,811 s on 32 vCPUs (AMD EPYC).", "ωB97X-D3(BJ) relaxation of a complex, its vibrations, and single points in four functionals, in PySCF, 2 runs (36 atoms): 9,207 to 12,461 s each on 32 vCPUs (AMD EPYC)."]}